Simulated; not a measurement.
{"property": "segregation of a dopant, solute or vacancy to a planar fault", "host": "Cu", "host_structure": "fcc", "fault": "extrinsic stacking fault on (1 1 1)", "guest": "interstitial C", "series": ["Interstitials at the extrinsic stacking fault on (1 1 1) in fcc Cu"], "definition": "A segregation energy is that of the cell with the guest at a site, less that with it at the reference, 13.4 Å from the fault's middle. A negative one means that the fault binds the guest.", "method": "r²SCAN, with plane waves and PAW, in a fixed periodic cell of 156 sites, in which the faults lie 27 Å apart and the guest 8.8 Å from its images. The learned potential PET-MAD, which knows no charge, relaxed 12 starts, in the empty spheres near the fault and far from it. r²SCAN relaxed every atom from 3 starts, among them the potential's lowest forms, keeping each start's symmetry. The plane waves faded out smoothly about a cutoff of 450 eV, with Gaussian smearing of 0.2 eV, and energies are taken to zero width. It was relaxed on 4×4×1 k-points, and its energy is on 7×7×2. The DFT code's search for lower electronic states ran on each final structure, on the coarser mesh, and included magnetic ones. PBEsol and RPBE repeated the main sites as single points on r²SCAN's structures, at 390 and 390 eV. The structures were scaled by 0.997 for PBEsol and 1.027 for RPBE, which brings the pure host to that functional's own volume. There is no spin–orbit coupling, and no vibration or temperature. Neighbours are listed out to 3.08 Å, or to 1.22 times the nearest one's distance if that is more.", "known_errors": "These segregation energies haven't been checked against measurements. Wider or longer cells, or denser k-meshes, moved the energies of ten substitutional solutes in nonmagnetic elemental metals by 0.005 eV (5%) on average, and at most by 0.02. Larger cells weren't tried in compounds. A search with three times the starts and no symmetry changed one of 13 cases drawn at random, none of them an interstitial, by over 0.01 eV. That was Ni in TiN, by 0.06, which can leave its site in several directions. A metal's expansion is an estimate, corrected by the finer mesh's stress and a guessed stiffness, and can differ by 0.05 Å from its relaxed structure's.", "segregation_energy_on_the_lowest_site_found_in_the_fault's_own_layers_eV": {"r2SCAN": -0.127, "PBEsol": -0.129, "RPBE": -0.098}, "agreement": "The methods agree on the sign. They span 0.031, or 26% of their mean size.", "lowest_site_near_the_fault": {"height_ang": -3.1, "segregation_energy_eV": {"r2SCAN": -0.129, "PBEsol": -0.127, "RPBE": -0.101}}, "sites": [{"height_ang": -1.04, "segregation_energy_eV": {"r2SCAN": -0.127, "PBEsol": -0.129, "RPBE": -0.098}, "r2SCAN": {"neighbours_ang": "6 Cu at 1.906", "bader_charge_e": -1.01, "segregation_on_the_coarser_mesh_eV": -0.12}}, {"height_ang": -3.1, "segregation_energy_eV": {"r2SCAN": -0.129, "PBEsol": -0.127, "RPBE": -0.101}, "r2SCAN": {"neighbours_ang": "6 Cu at 1.907", "bader_charge_e": -1.01, "segregation_on_the_coarser_mesh_eV": -0.097}}, {"height_ang": 13.42, "role": "the reference", "stands_at_eV": 0.0, "r2SCAN": {"neighbours_ang": "6 Cu at 1.906", "bader_charge_e": -1.01}}], "relaxation_volume_at_the_reference_from_the_cell's_pressure_r2SCAN_ang3": 9.6, "clean_fault_r2SCAN": {"energy_mJ_per_m2": 52.7, "expansion_along_the_normal_ang": 0.01, "volume_for_each_site_ang3": 11.43}, "perfect_crystal_r2SCAN": {"space_group": "Fm-3m (225)", "unstrained_cell_to_which_the_indices_refer": {"a_ang": 3.576, "b_ang": 3.576, "c_ang": 3.576, "alpha": 90.0, "beta": 90.0, "gamma": 90.0}, "bulk_modulus_at_fixed_shape_and_sites_GPa": 162}, "structures_r2SCAN": {"about": "The atoms are those nearest the guest, in Å from it, with z along the fault's normal.", "cell_ang": [[7.585, -4.379, 0.0], [0.0, 8.759, 0.0], [0.0, 0.0, 26.848]], "at_a_height_of_-1.04_ang": ["C 0.000 0.000 0.000", "Cu -1.338 -0.772 1.115", "Cu 1.338 -0.772 1.115", "Cu 0.000 1.544 1.115", "Cu 1.338 0.772 -1.120", "Cu 0.000 -1.545 -1.120", "Cu -1.338 0.772 -1.120", "Cu -2.548 -1.471 -1.041", "Cu 2.548 -1.471 -1.041", "Cu 0.000 2.942 -1.041", "Cu 2.547 1.471 1.051", "Cu 0.000 -2.941 1.051", "Cu -2.547 1.471 1.051", "Cu 0.000 0.000 3.162", "Cu -1.270 -0.733 -3.151", "Cu 1.270 -0.733 -3.151", "Cu 0.000 1.466 -3.151", "Cu 1.269 -3.668 -1.039", "Cu -2.542 2.933 -1.039", "Cu 2.539 -2.934 1.053", "Cu -1.271 3.665 1.053", "Cu 1.277 2.200 3.143", "Cu 2.544 0.006 3.143", "Cu -1.267 -2.206 3.143", "Cu 1.267 -2.206 3.143", "Cu -2.544 0.006 3.143", "Cu -1.277 2.200 3.143", "Cu 2.553 1.474 -3.134", "Cu 0.000 -2.948 -3.134", "Cu -2.553 1.474 -3.134"], "at_the_reference": ["C 0.000 0.000 0.000", "Cu -1.339 -0.773 -1.114", "Cu -1.339 0.773 1.114", "Cu 0.000 1.546 -1.114", "Cu 0.000 -1.546 1.114", "Cu 1.339 -0.773 -1.114", "Cu 1.339 0.773 1.114", "Cu -2.549 -1.471 1.047", "Cu 2.549 1.471 -1.047", "Cu 2.549 -1.471 1.047", "Cu 0.000 -2.943 -1.047", "Cu 0.000 2.943 1.047", "Cu -2.549 1.471 -1.047", "Cu 0.000 0.000 3.157", "Cu 0.000 0.000 -3.157", "Cu -2.539 2.934 1.044", "Cu -1.271 3.666 -1.044", "Cu 1.271 -3.666 1.044", "Cu 2.539 -2.934 -1.044", "Cu 1.266 2.207 3.137", "Cu 1.278 2.199 -3.137", "Cu 2.544 -0.007 3.137", "Cu 2.544 0.007 -3.137", "Cu -1.278 -2.199 3.137", "Cu -1.266 -2.207 -3.137", "Cu 1.278 -2.199 3.137", "Cu 1.266 -2.207 -3.137", "Cu -2.544 -0.007 3.137", "Cu -2.544 0.007 -3.137", "Cu -1.266 2.207 3.137"]}, "run_times": ["r²SCAN relaxation of the perfect crystal, in the DFT code (1 atoms): 12 s on 8 vCPUs (AMD EPYC).", "r²SCAN relaxation of a fault, with single points of it and of the perfect crystal, in the DFT code (13 atoms): 270 s on 16 vCPUs (AMD EPYC).", "a search of a guest's sites and forms on the learned potential PET-MAD (156 atoms): 109 s on 16 vCPUs (AMD EPYC).", "r²SCAN runs of the wide cell without a guest, in the DFT code, 2 runs (156 atoms): 130 to 492 s each on 16 vCPUs (AMD EPYC 9R45, Intel Xeon).", "r²SCAN relaxation and single point of a guest at one site, in the DFT code, 3 runs (157 atoms): 1,275 to 3,054 s each on 16 vCPUs (Intel Xeon).", "PBEsol search for the perfect crystal's volume, in the DFT code (1 atoms): 4 s on 8 vCPUs (AMD EPYC).", "PBEsol single points on r²SCAN's structures, in the DFT code, 3 runs (157 atoms): 736 to 1,520 s each on 16 vCPUs (AMD EPYC 9R45, Intel Xeon, Intel Xeon 6975P-C).", "RPBE search for the perfect crystal's volume, in the DFT code (1 atoms): 6 s on 8 vCPUs (AMD EPYC).", "RPBE single points on r²SCAN's structures, in the DFT code, 3 runs (157 atoms): 440 to 618 s each on 16 vCPUs (Intel Xeon)."]}